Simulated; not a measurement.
{"series": "Adsorption of compounds of W on bare CoSi₂(111), ending in a Si–Co–Si trilayer", "what_changes": "the ligands", "about": "These values are gathered from the members' own records, and the series may have further members that aren't given here. A pair of members is compared in the methods that have both. The methods disagree on it if two put it in opposite orders, each by more than any stated margin, and it's otherwise too close to tell if one is within that margin. Signs are counted likewise. A percentage is null where the mean size is within the margin. Agreement between methods doesn't show that they're right.", "quantities": [{"quantity": "adsorption energy, in eV", "methods_and_checks": ["Plane-wave PAW DFT, with one adsorbate in a periodic slab's cell. A learned potential proposed the poses, r²SCAN+rVV10 relaxed the best, and the other functionals took its lowest structure, which they relaxed again on metals and left as it was elsewhere, so another form may be lower in them. Each value is for the lowest structure found in which the adsorbate stays whole, counted from the clean slab and the free adsorbate, and is negative for binding. A member that reacted in every start, or in effect in its lowest structure, is missing. Reactions weren't searched for and no barrier was calculated, so a member with no remark on a lower product may be only metastable too. Members can also differ in their cell, as each one's coverage shows, and unlike surfaces in their slab's thickness and in how fully they're ended."], "members": [{"member": "WOCl4", "note": "0.9 per nm²; W bonded to the surface's Si at 2.52 Å, with 1 W–Cl bond much stretched; the search also met a lower product of a reaction, at -3.91 eV in r²SCAN+rVV10; its class is unchecked against measurements; its own record has a doubt", "r²SCAN+rVV10": -2.27, "rev-vdW-DF2": -1.86, "vdW-DF2": -0.85}, {"member": "WCl5", "note": "0.9 per nm²; W bonded to the surface's Co at 2.44 Å; the search also met a lower product of a reaction, at -4.73 eV in r²SCAN+rVV10; its class is unchecked against measurements", "r²SCAN+rVV10": -2.41, "rev-vdW-DF2": -2.05, "vdW-DF2": -1.02}, {"member": "WF6", "note": "0.9 per nm²; F bonded to the surface's Si at 1.72 Å, with 3 W–F bonds much stretched; the search also met a lower product of a reaction, at -1.99 eV in r²SCAN+rVV10; its class is unchecked against measurements; its own record has a doubt", "r²SCAN+rVV10": -0.87, "rev-vdW-DF2": -0.07, "vdW-DF2": -0.34}, {"member": "WCl6", "note": "0.9 per nm²; Cl bonded to the surface's Si at 2.20 Å; the search also met a lower product of a reaction, at -2.90 eV in r²SCAN+rVV10; its class is unchecked against measurements", "r²SCAN+rVV10": -1.95, "rev-vdW-DF2": -1.41, "vdW-DF2": -1.02}, {"member": "W(CO)6", "note": "0.9 per nm²; C bonded to the surface's Co at 1.81 Å, with 1 W–C bond much stretched; the search also met a lower product of a reaction, at -2.24 eV in r²SCAN+rVV10; its class is unchecked against measurements; its own record has a doubt", "r²SCAN+rVV10": -0.95, "rev-vdW-DF2": -0.5}], "agreement": {"margin": 0.05, "all methods": {"on_each_member's_sign": {"agree": 5, "disagree": 0}, "on_each_pair's_order": {"agree": 8, "disagree": 1, "too_close_to_tell": 1}}, "rev-vdW-DF2 against r²SCAN+rVV10": {"on_each_member's_sign": {"agree": 5, "disagree": 0}, "on_each_pair's_order": {"agree": 10, "disagree": 0}, "mean_difference": 0.512, "mean_absolute_difference_as_percent_of_the_mean_size": 30.3, "mean_absolute_difference_in_changes_between_members_as_percent_of_their_mean_size": 23.0}, "vdW-DF2 against r²SCAN+rVV10": {"on_each_member's_sign": {"agree": 4, "disagree": 0}, "on_each_pair's_order": {"agree": 4, "disagree": 1, "too_close_to_tell": 1}, "mean_difference": 1.07, "mean_absolute_difference_as_percent_of_the_mean_size": 56.9, "mean_absolute_difference_in_changes_between_members_as_percent_of_their_mean_size": 63.4}}}]}